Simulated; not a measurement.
{"formula": "YIr2Al9", "space_group": "I4_1/amd", "property": "plasma frequency and Fermi velocity", "method": {"name": "r²SCAN", "program": "The DFT code and BoltzTraP2 26.3.1", "known_error": "In our tests on 28 metals, its plasma frequencies missed the measured ones by 13% in the median and were mostly too high, most of all in the magnets Fe and FeSn, at 1.7 and 2.6 times the measured."}, "notes": ["BoltzTraP2 interpolated the bands from 7469 irreducible k-points. The sums over the Fermi surface are at 300 K, without spin–orbit coupling. The plasma frequency is Drude's, unscreened. All electrons are taken to have one mean free path λ, which isn't calculated. Correlations that make electrons heavier are left out."], "values": {"plasma_frequency_eV": 2.28, "rms_fermi_velocity_1e5_m_per_s": 2.97, "resistivity_times_mean_free_path_1e-16_ohm_m2": 31.7, "lowest_plasma_frequency_eV": 1.97, "highest_plasma_frequency_eV": 2.81, "resistivity_times_mean_free_path_along_best_axis_1e-16_ohm_m2": 21.5, "resistivity_times_mean_free_path_along_worst_axis_1e-16_ohm_m2": 41.6}, "structure": {"origin_choice": 2, "cell": {"a": 10.706, "c": 6.836}, "sites": [["Y", "4a", 0, 0.75, 0.125], ["Ir", "8d", 0, 0, 0.5], ["Al", "4b", 0, 0.25, 0.375], ["Al", "32i", 0.1216, 0.0507, 0.183]], "relaxed_in": "r²SCAN", "starting_structure": "a guess, made by putting other elements into a known structure and scaling its cell"}, "ground_state": {"method": "r²SCAN", "program": "dft", "energy_above_hull_meV_per_atom": 78, "magnetic_order": "none"}, "notes_on_the_results": {"notes": ["The plasma frequency is 1.97 eV in the ab plane and 2.81 along c, with a root mean square of 2.28. On their own k-mesh, these sums have 0.37 states per eV and atom at the Fermi level.", "The resistivity times λ is 41.6 × 10⁻¹⁶ Ω m² in the ab plane and 21.5 along c, with a harmonic mean of 31.7."]}, "run_times": {"this_property": ["r²SCAN single point with band energies, 21 runs (24 atoms, 108 k-points): from 9 s (bands at 29 k-points) to 71 s (bands at 1,067 k-points) on 16 vCPUs, summing to 14 min.", "BoltzTraP2, band interpolation and Boltzmann transport, 6 runs (24 atoms, 7 bands): from 2 s (29 irreducible k-points) to 50 s (2,615 irreducible k-points) on 4 vCPUs (Intel Xeon), summing to 68 s.", "BoltzTraP2, band interpolation and Boltzmann transport (24 atoms, 7 bands, 7,469 irreducible k-points): 4.5 min on 32 vCPUs (AMD EPYC).", "Together these used 6.3 vCPU-hours."]}}